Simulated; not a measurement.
{"title": "Diffusion of W through Ti₂AlN, as an interstitial", "series": ["Guests in Ti₂AlN, between the sites", "W in conducting nitrides, between the sites"], "method": "Plane-wave PAW DFT in our DFT code, in a neutral periodic cell of the ideal crystal, of fixed size, at 0 K, with no zero-point energy or spin–orbit coupling. The learned potential PET-OMat-S 1.0 proposed starting structures, and gives none of the values. r²SCAN relaxed them with quicker settings: a 2×2×2 k-mesh, a smearing of 0.2 eV, coarser grids, larger cores for a host's late metals, and plane waves that fade out around 390 eV. r²SCAN's energies are single points at those structures, on a 6×6×5 mesh (interpolated from a coarser one) with that cutoff at 510 eV and a search for lower electronic and magnetic states, and are extrapolated from a smearing of 0.1 eV to none. PBEsol, RPBE and optB86b-vdW gave single points on the coarse mesh, with spin only where r²SCAN has moments and with those structures stretched to each one's own lattice, and take r²SCAN's correction for the mesh. HSE06 did likewise at r²SCAN's lattice, for r²SCAN's lowest form and highest saddle alone, though a hybrid on so coarse a mesh is unreliable in a conductor.", "search": "The potential found 20 forms and tried 79 paths between them. r²SCAN then made 25 relaxations, screened the saddles that could matter by single points, and made 10 climbing-image elastic bands, from bent starts. No saddle's vibrations were calculated. The search lets the guest push out a host atom that stays near, but adds no other defect to the ideal crystal. This is diffusion through the perfect lattice, while in a real film grain boundaries are often much faster.", "definitions": "The migration barrier is the highest saddle of the lowest path found on which the guest can travel without end, over the defect's lowest form. The highest saddle over the guest's own element is the solution energy plus the barrier. The guest comes from body-centred cubic W. A relaxation volume is by how much the defect would swell the crystal at a fixed shape (which the bulk modulus also assumes), and directions are on the conventional cell's three axes.", "known_errors": "Interstitials' barriers in compounds haven't been checked against measurements. In tests, a final mesh 1.6 times as dense moved 9 barriers by 0.01 eV on average (0.4% of their size, and 0.03 eV at most), and 21 vacancies' formation energies by 0.03 eV on average (1.4% of their size, and 0.13 eV at most). Cells of twice the size moved 14 barriers by 0.09 eV on average (3.0% of their size, and 0.39 eV at most), and 12 vacancies' formation energies by 0.07 eV on average (2.3% of their size, and 0.29 eV at most). VASP in our DFT code's place moved 7 barriers by 0.01 eV on average (0.3% of their size, and 0.02 eV at most), and 4 vacancies' formation energies by 0.01 eV on average (0.3% of their size, and 0.02 eV at most). The search can miss a lower path or form. Of 53 routes that a test searched again, twice as hard and with other potentials, 4 ended with a saddle or a resting form over 0.1 eV lower, and 2 with one that much higher, by up to 23% of the barrier. ", "doubts": ["Some of these results are doubtful; see the notes after them."], "host": {"name": "Ti₂AlN", "structure": "layered MAX phase", "space_group": "P6_3/mmc (194)", "r²SCAN lattice constants, Å": [2.977, 2.977, 13.621], "r²SCAN bulk modulus, GPa": 167, "supercell": "128 sites, at least 11.91 Å from their images", "formation energy, eV per atom": {"r²SCAN": -1.3, "PBEsol": -1.29, "RPBE": -1.07, "optB86b-vdW": -1.28}, "r²SCAN mean Bader charges, e": {"Ti": 1.36, "Al": -0.84, "N": -1.88}}, "values": {"migration barrier, eV": {"r²SCAN": 0.37, "PBEsol": 0.36, "RPBE": 0.37, "optB86b-vdW": 0.37, "HSE06": 0.46}, "solution energy, eV": {"r²SCAN": 3.78, "PBEsol": 3.89, "RPBE": 3.67, "optB86b-vdW": 3.71}, "highest saddle over the guest's own element, eV": {"r²SCAN": 4.14, "PBEsol": 4.25, "RPBE": 4.04, "optB86b-vdW": 4.07}, "directions": "That barrier is for travel within the (0 0 1) plane or any equivalent.", "migration barrier in all three dimensions (an upper bound), eV": {"r²SCAN": 8.73, "PBEsol": 8.7, "RPBE": 8.02, "optB86b-vdW": 8.5}, "agreement": "r²SCAN, PBEsol, RPBE and optB86b-vdW put the migration barrier from 0.36 to 0.37 eV, a spread of 3% of r²SCAN's value."}, "rates": {"about": "Each is log₁₀ of a rate in s⁻¹, as ν exp(−E/kT) with that functional's energy. ν is 2.2 THz, the frequency in a sine-shaped well of the limiting hop's r²SCAN height, length and mass. That leaves out the entropy and the number of equivalent hops, which can add two or more decades, and an error of 0.1 eV is 0.75 decades at 400 °C.", "one interstitial's passages over the highest saddle": {"100 °C": {"r²SCAN": 7.4, "PBEsol": 7.5, "RPBE": 7.4, "optB86b-vdW": 7.4}, "400 °C": {"r²SCAN": 9.6, "PBEsol": 9.7, "RPBE": 9.6, "optB86b-vdW": 9.6}, "800 °C": {"r²SCAN": 10.6, "PBEsol": 10.7, "RPBE": 10.6, "optB86b-vdW": 10.6}}}, "the lowest form, in r²SCAN": {"form": "The guest lies off the sites, 0.87 Å from the nearest. Empty or shared site: Al (0.9 Å from the guest). An atom of Al (2.4 Å from the guest) lies off the sites, 2.32 Å from an atom of Al.", "guest's nearest atoms' distances, Å": {"Al": [2.38, 2.48, 2.63, 2.78], "Ti": [2.61, 2.61, 2.76, 2.76]}, "guest's moment, μB": 0.0, "relaxation volume, Å³": 14.8, "atoms around the guest (x y z from it, Å)": "Al 2.31 -0.58 0.00; Al -2.47 0.28 0.00; Ti -0.68 1.10 2.27; Ti -0.68 1.10 -2.27; Al -0.69 -2.54 0.00; Ti 0.83 -1.49 -2.17; Ti 0.83 -1.49 2.17; Al -0.66 2.70 0.00; Ti 2.31 1.07 2.20; Ti 2.31 1.07 -2.20; Ti -2.11 -1.47 -2.20; Ti -2.11 -1.47 2.20"}, "the highest saddle, in r²SCAN": {"on a hop in which": "an atom of Al moves 1.43 Å, an atom of Al moves 1.43 Å and the guest moves 1.3 Å", "guest's nearest atoms' distances, Å": {"Al": [2.44, 2.44, 2.62, 2.7], "Ti": [2.55, 2.55, 3.07, 3.07, 3.08, 3.08]}, "guest's moment, μB": 0.0, "relaxation volume, Å³": 14.7, "atoms around the guest (x y z from it, Å)": "Al 2.42 0.31 0.00; Al -2.42 0.29 0.00; Ti -0.01 -1.09 2.31; Ti -0.01 -1.09 -2.31; Al -0.02 2.62 0.00; Al -0.01 -2.70 0.00; Ti 1.45 1.54 -2.22; Ti 1.45 1.54 2.22; Ti -1.47 1.54 -2.22; Ti -1.47 1.54 2.22"}, "path": {"about": "Energies here are r²SCAN's with the quicker settings, over form A, which is the lowest with the final ones. These hops can be repeated without end, and each round advances the guest by 2.98 Å along [1 0 0] on average.", "forms": {"A": {"energy, eV": 0.0, "form": "The guest lies off the sites, 0.87 Å from the nearest. Empty or shared site: Al (0.9 Å from the guest). An atom of Al (2.4 Å from the guest) lies off the sites, 2.32 Å from an atom of Al."}, "B": {"energy, eV": 0.05, "form": "The guest is on a site of Al, 0.14 Å from its centre. An atom of Al (3.6 Å from the guest) lies off the sites, 2.3 Å from an atom of Al."}}, "hops": [{"from": "A", "to": "B", "in which": "an atom of Al moves 1.87 Å and an atom of Al moves 1.36 Å", "top, eV": 0.36}, {"from": "B", "to": "A", "in which": "an atom of Al moves 1.87 Å and an atom of Al moves 1.36 Å", "top, eV": 0.36}, {"from": "A", "to": "A", "in which": "an atom of Al moves 1.43 Å, an atom of Al moves 1.43 Å and the guest moves 1.3 Å", "top, eV": 0.41}]}, "notes_on_the_results": {"doubts": ["With the quicker settings r²SCAN also found a structure 0.24 eV under the lowest interstitial, in which the defect has come apart or disordered the host. It isn't counted."]}, "run_times": ["r²SCAN relaxation of the perfect supercell, in our DFT code (128 atoms): 70 s on 16 vCPUs (AMD EPYC).", "r²SCAN single points at the full cutoff, on the fine mesh with a search for lower electronic states, and on the coarse mesh, in our DFT code, 6 runs (128 to 129 atoms): 373 to 1,107 s each on 32 vCPUs (AMD EPYC, Intel Xeon).", "single points in PBEsol, RPBE, optB86b-vdW, in our DFT code, 2 runs (128 to 129 atoms): 147 to 1,747 s each on 8 vCPUs (AMD EPYC, Intel Xeon).", "relaxations of a reference crystal or molecule in each functional, in our DFT code, 10 runs (1 to 8 atoms): 4 to 39 s each on 8 vCPUs (AMD EPYC).", "a search for forms and paths with the learned potential PET-OMat-S 1.0, which only proposes structures (129 atoms): 2,033 s on 8 vCPUs (AMD EPYC).", "a stretch of the search for the lowest path, which is many r²SCAN relaxations and elastic bands, in our DFT code, 5 runs (129 atoms): 783 to 3,768 s each on 16 vCPUs (AMD EPYC).", "single points in HSE06, in our DFT code (129 atoms): 61 s on one H200."]}